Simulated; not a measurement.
{"reaction": "IrCp + NH3 → IrH(NH2)Cp", "what": "Oxidative addition in the gas: the metal inserts into the N–H bond of NH3.", "abbreviations": {"Cp": "cyclopentadienyl, C5H5"}, "about": "One reaction of two uncharged molecules in the gas. The first is a precursor for atomic layer or chemical vapour deposition, a fragment of one or the product of its earlier exchanges, and the other a co-reactant, etchant, by-product or radical that it may meet. Such reactions run where doses overlap, and are only analogues of those on a surface. The reaction was listed by rule, so the same pair may react faster in another way, and its molecules may never have been made. Each is taken as a monomer, though some, such as BH3 and many of Al's, dimerise. Formulas show which atoms are joined, and no multiple bonds.", "method": {"program": "PySCF 2.15.1, in Gaussian basis sets with density fitting. Elements beyond Kr have scalar-relativistic core potentials, and lighter ones no relativity.", "search": "The learned potential OrbMol-v2 searched each molecule's shapes, conformers and spins. It sought the path from random guesses with the bonds half made, and by drawing the free molecules together, and followed each saddle down on both sides. Isomers of one complex are taken to interconvert freely.", "structures": "The lowest few forms of each molecule and the lowest path's saddles were relaxed in ωB97X-D3(BJ), in def2-TZVP with def2-SVP on C and H. So were that path's intermediates, and the reactants' complex and the deepest one where the potential binds them by over 34 kJ/mol, in one whole spin. That functional also gave the harmonic vibrations (by finite differences), the dipoles, the Mayer bond orders and the Hirshfeld charges, whose free atoms are spherical, spin-restricted Hartree–Fock ones.", "energies": "Single points on those structures in def2-TZVPD, with no counterpoise correction. ωB97M-V is the main method, and each molecule has the spin that is lowest in it. Open shells are unrestricted, and so is a singlet saddle, pair's complex or molecule with a partly filled d shell, where ωB97X-D3(BJ) finds that lower. Those states were tested for stability only in that functional, from which the others start. The d⁰ molecules of Cr, Ru and Os were tested too, unless a doubt says otherwise, but are taken as open shells only where all four functionals prefer that by 8 kJ/mol or more, since exact exchange favours it. Other singlet molecules are restricted and untested. r²SCAN has no exact exchange, and usually puts barriers too low. Spin–orbit coupling is left out, but for the levels of free O, OH and halogen atoms, which are from separate first-order PBE0 runs in our DFT code.", "CCSD(T)": "On restricted Hartree–Fock orbitals with a frozen core, in def2-TZVPP, plus MP2's change on going to def2-QZVPP. It isn't extrapolated to a complete basis. Transition metals' outer s and p shells, and the d shells of Ga to Br and In to I, are correlated in these valence bases with no counterpoise correction, which overbinds their saddles and complexes (by up to 26 kJ/mol, or 39%, in a few tests in MP2).", "thermal_terms": "Ideal gases at 1 bar, of rigid rotors with unscaled harmonic vibrations, each in one conformer. The entropy of modes under about 100 cm⁻¹ is damped by Grimme's formula. All the methods share these terms.", "rates": "Transition-state theory from the free reactants over each saddle, with Eckart's tunnelling. That is in series with their meeting, as hard spheres 5 Å across, and with the products' parting, by detailed balance with such a meeting (or for a single product, with its falling apart at kT/h). They're forward rates, in the limit of high pressure, with any complex in a steady state. An error of 10 kJ/mol changes one eightfold at 300 °C. The shared entropies' error can be tenfold too, and isn't in the spread."}, "known_errors": ["Against measurements on small molecules, ωB97M-V missed three of our five marks. Its reaction enthalpies are off by 7 kJ/mol on average (8%) in 27 cases with no transition metal, which passed, and by 20 (24%) in 14 with one, which missed. Its 16 rates of abstraction are off threefold on average, which passed. Its 12 other rates are off twentyfold, and their changes between like cases by 106%, which missed. The worst are its only two of transition metals: Ti(NMe2)4 with NH3 is ten million times too slow, for no known reason, and Fe(CO)4 with H2, which changes spin, 20,000 times too fast. Its 20 activation energies are off by 7 kJ/mol (42%), which missed. In that order CCSD(T), which lacks that Ti case, is off by 6%, 16%, elevenfold, eightfold and 21%. Four more cases have no calculated rate. Nearly all the rates are of silanes and germanes, and none is of Mo, W, Ru, Rh or Ir, nor of an exchange between centres, a silylation, an addition to an oxo or a transfer of O.", "In 47 random cases with a rate, most of them small, a separate search from other random starts gave one over ten times higher in 1 (2%), by 300,000 times, and over ten times lower in 2.", "DFT refines only the potential's lowest saddle for a stage, unless that fails. "], "molecules": {"IrCp": {"spin": "triplet", "other_spins_over_it_kJ_mol": {"singlet, as one determinant that mixes spins (⟨S²⟩ is 1.03 in ωB97M-V), so the pure spin's gap can be twice this": {"ωB97M-V": 25.5, "PW6B95-D3(BJ)": 26.3, "PBE0-D3(BJ)": 30.0, "r²SCAN-D4": 35.9}}, "charges_e": ["Ir +0.05"], "dipole_D": 0.71, "symmetry_number": 1}, "NH3": {"spin": "singlet", "reacting_bonds": ["N–H 1.01 Å, order 1.00"], "charges_e": ["N -0.33"], "dipole_D": 1.7, "symmetry_number": 3}, "IrH(NH2)Cp": {"spin": "singlet", "reacting_bonds": ["Ir–N 1.89 Å, order 1.22", "Ir–H 1.60 Å, order 0.93"], "charges_e": ["Ir +0.10"], "dipole_D": 2.24, "symmetry_number": 1}}, "the_parted_bond_in_the_product": "N–H 2.33 Å, order 0.02", "reaction_enthalpy_at_298_K_kJ_mol": {"ωB97M-V": -289.9, "PW6B95-D3(BJ)": -292.4, "PBE0-D3(BJ)": -296.8, "r²SCAN-D4": -307.0, "CCSD(T)": -317.2, "range": "27.3 kJ/mol, 9% of their mean size", "signs": "agree"}, "of_which_zero_point_kJ_mol": 8.8, "reaction_entropy_at_298_K_J_mol_K": -178.4, "ωB97M-V_reaction_free_energy_at_1_bar_kJ_mol": {"100 °C": -223.3, "200 °C": -205.5, "300 °C": -187.9, "400 °C": -170.5}, "paths": [{"whole_spin": "singlet", "tries": 88, "path": "The lowest found. A lower one may exist.", "stages": [{"saddle_between": "the reactants' complex and the product, by descents on the potential, whose saddle is like this one", "imaginary_mode_cm-1": "1262i", "enthalpy_over_the_free_reactants_at_298_K_kJ_mol": {"ωB97M-V": -70.7, "PW6B95-D3(BJ)": -77.8, "PBE0-D3(BJ)": -83.6, "r²SCAN-D4": -91.0, "CCSD(T)": -100.1, "range": "29.4 kJ/mol, 35% of their mean size", "signs": "agree"}, "of_which_zero_point_kJ_mol": 0.2, "entropy_at_298_K_J_mol_K": -166.8, "parting": ["N–H 1.29 Å, order 0.47"], "forming": ["Ir–N 2.01 Å, order 0.67", "Ir–H 1.71 Å, order 0.56"], "charge_on_the_first_reactants_atoms_e": -0.07, "structure_Å": "Ir 0.00 0.00 0.00; C 0.31 -0.36 -2.10; H -0.30 0.09 -2.88; C 1.45 0.25 -1.49; H 1.87 1.23 -1.70; C 1.90 -0.73 -0.52; H 2.76 -0.60 0.13; C 1.30 -2.04 -0.86; H 1.52 -2.98 -0.36; C 0.33 -1.81 -1.80; H -0.38 -2.54 -2.19; N -0.70 0.09 1.88; H -1.25 0.83 2.29; H -0.48 -0.62 2.57; H 0.20 0.90 1.44"}]}, {"whole_spin": "triplet", "tries": 176, "path": "The lowest found. A lower one may exist.", "stages": [{"saddle_between": "the reactants' complex and the product, by descents on the potential, whose saddle is like this one", "imaginary_mode_cm-1": "1311i", "enthalpy_over_the_free_reactants_at_298_K_kJ_mol": {"ωB97M-V": -69.5, "PW6B95-D3(BJ)": -72.8, "PBE0-D3(BJ)": -83.3, "r²SCAN-D4": -96.1, "CCSD(T)": -82.4, "range": "26.6 kJ/mol, 33% of their mean size", "signs": "agree"}, "of_which_zero_point_kJ_mol": -3.1, "entropy_at_298_K_J_mol_K": -152.5, "parting": ["N–H 1.41 Å, order 0.40"], "forming": ["Ir–N 2.02 Å, order 0.72", "Ir–H 1.68 Å, order 0.60"], "charge_on_the_first_reactants_atoms_e": -0.06, "spin_on_them": 1.63, "structure_Å": "Ir 0.00 0.00 0.00; C 0.21 -1.62 -1.60; H -0.58 -2.34 -1.84; C 0.35 -0.31 -2.16; H -0.28 0.13 -2.93; C 1.51 0.30 -1.56; H 1.92 1.27 -1.82; C 2.08 -0.65 -0.65; H 2.97 -0.50 -0.05; C 1.27 -1.83 -0.67; H 1.44 -2.73 -0.07; N -0.92 0.05 1.80; H 0.26 0.75 1.49; H -0.68 -0.52 2.59; H -1.56 0.79 2.05"}], "lowest_complexes_found": [{"what": "the reactants' complex", "enthalpy_over_the_free_reactants_at_298_K_kJ_mol": {"ωB97M-V": -159.1, "PW6B95-D3(BJ)": -153.8, "PBE0-D3(BJ)": -162.3, "r²SCAN-D4": -163.1, "range": "9.3 kJ/mol, 6% of their mean size", "signs": "agree"}, "entropy_at_298_K_J_mol_K": -145.8, "parting": ["N–H 1.02 Å, order 0.97"], "forming": ["Ir–N 2.14 Å, order 0.52", "Ir–H 2.66 Å, order 0.00"], "charge_on_the_first_reactants_atoms_e": -0.27, "spin_on_them": 1.92}]}], "rates": {"whole_spin": "triplet", "°C": [100, 200, 300, 400], "log10_rate_constant_cm3_per_molecule_and_s": {"ωB97M-V": [-9.3, -9.2, -9.2, -9.2], "PW6B95-D3(BJ)": [-9.3, -9.2, -9.2, -9.2], "PBE0-D3(BJ)": [-9.3, -9.2, -9.2, -9.1], "r²SCAN-D4": [-9.3, -9.2, -9.2, -9.1], "CCSD(T)": [-9.3, -9.2, -9.2, -9.1], "range": [0.0, 0.0, 0.0, 0.1]}, "ωB97M-V_log10_chance_per_collision": [0.0, 0.0, 0.0, -0.1], "ωB97M-V_limited_at_300_°C_by": "the reactants' meeting, so this is only a ceiling, and the need to line up can make the real rate far lower", "ωB97M-V_tunnelling_factor_at_the_highest_saddle": [1.0, 1.0, 1.0, 1.0]}, "doubts": ["A single product has to lose its energy in collisions, so at a reactor's low pressure the rate can be far lower, or the product may fall apart in another way.", "An open 5d shell has strong spin–orbit coupling, which is left out, and can move these energies by tens of kJ/mol.", "Some of these results are doubtful; see the notes after them."], "notes_on_the_results": {"doubts": ["The rate is the triplet path's, which the products in their lowest spins can reach only by a change of spin. That crossing wasn't calculated, and can make it far slower, unless they can first form in that spin at little cost.", "Its highest saddle lies below the free reactants in electronic energy, where transition-state theory overstates the rate. No barrier was sought on the way into the complex before it."]}, "run_times": ["search over shapes, conformers and spins, with the learned potential OrbMol-v2, 3 runs (4 to 15 atoms): 12 to 79 s each on 4 vCPUs (AMD EPYC, Intel Xeon).", "ωB97X-D3(BJ) relaxations and vibrations, and single points in four functionals, in PySCF, 2 runs (11 to 15 atoms): 655 to 1,081 s each on 8 vCPUs (AMD EPYC).", "ωB97X-D3(BJ) relaxations and vibrations, and single points in four functionals, in PySCF (4 atoms): 16 s on 4 vCPUs (AMD EPYC).", "search for a reaction's path, with the learned potential OrbMol-v2, 3 runs (15 atoms): 327 to 374 s each on 16 vCPUs (AMD EPYC).", "ωB97X-D3(BJ) saddle search and vibrations, and single points in four functionals, in PySCF, 2 runs (15 atoms): 609 to 1,045 s each on 8 vCPUs (AMD EPYC).", "CCSD(T) in a triple-zeta basis, and MP2 in that and a quadruple-zeta one, in PySCF, 3 runs (11 to 15 atoms): 2,908 to 4,381 s each on 16 vCPUs (AMD EPYC).", "ωB97X-D3(BJ) relaxation of a complex, its vibrations, and single points in four functionals, in PySCF (15 atoms): 1,055 s on 8 vCPUs (AMD EPYC).", "CCSD(T) in a triple-zeta basis, and MP2 in that and a quadruple-zeta one, in PySCF (15 atoms): 15,465 s on 32 vCPUs (Intel Xeon).", "CCSD(T) in a triple-zeta basis, and MP2 in that and a quadruple-zeta one, in PySCF (4 atoms): 8 s on 4 vCPUs (AMD EPYC)."]}